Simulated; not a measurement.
{"formula": "TaNb12Rh3", "space_group": "Pmmm", "property": "Bader charges", "method": {"name": "r²SCAN, with Bader's analysis of the density", "program": "our DFT code", "known_error": "In our tests on over 100 crystals, our DFT code's and VASP's mean charges of an element differed by 0.01 e in the median, and by about 0.3 e at most, in perchlorates, where our DFT code's match a calculation with all the electrons."}, "notes": ["Sites are numbered by element in the order of the structure's list, and are given only where an element's atoms differ by 0.05 e or more.", "A Bader charge is not an oxidation state: in a salt it's usually smaller, and in an alloy it also counts how the atoms share the space.", "Our own script averages the atoms' charges, and gives any maximum of the density on a bond between two like atoms of a non-metal or metalloid to those atoms.", "Electrons between the atoms, as in an electride, count as an atom's unless the density has a maximum there.", "The values leave out spin–orbit coupling."], "structure": {"cell": {"a": 5.179, "b": 5.169, "c": 10.388}, "sites": [["Ta", "1a", 0, 0, 0], ["Nb", "2o", 0.5, 0.2531, 0], ["Nb", "2p", 0.5, 0.2502, 0.5], ["Nb", "2r", 0, 0.5, 0.1312], ["Nb", "2r", 0, 0.5, 0.3795], ["Nb", "4w", 0.2507, 0, 0.2517], ["Rh", "1c", 0, 0, 0.5], ["Rh", "2t", 0.5, 0.5, 0.2527]], "relaxed_in": "r²SCAN", "starting_structure": "a guess, made by putting other elements into another crystal's structure, and relaxing or resizing it with learned potentials"}, "values": {"mean_charges_e": {"Ta": -0.53, "Nb": 0.49, "Rh": -1.79}, "charges_of_unlike_sites_e": {"Nb1": 0.37, "Nb2": 0.61, "Nb3": 0.42, "Nb4": 0.58, "Nb5": 0.49}, "mean_basin_volumes_Å3": {"Ta": 20.1, "Nb": 16.1, "Rh": 21.6}}, "ground_state": {"method": "r²SCAN", "program": "our DFT code", "energy_above_hull_meV_per_atom": 16, "magnetic_order": "none"}, "run_times": {"this_property": ["Our DFT code, r²SCAN single point with Bader charges (16 atoms, 320 k-points): 27 s on 16 vCPUs (AMD EPYC)."]}}